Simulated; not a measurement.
{"film": "amorphous InGaZnO₄ of low density (4.75 g/cm³)", "defect": "an added H₂ molecule", "series": "H₂ molecules in amorphous InGaZnO₄ of low density (4.75 g/cm³), from site to site", "method": "Plane-wave PAW DFT in our DFT code, at the one k-point (¼, ¼, ¼) and at the film's own fixed lattice. r²SCAN found the structures, with the middle of a smooth cutoff at 330 eV in the searches and then at 540 eV. HSE06, DD-PBE0 and HISS are single points at those structures, at 510 eV. DD-PBE0 has 1/ε∞ = 0.337 of exact exchange, by the film's calculated ε∞, and HISS is a double range-separated hybrid. An even number of electrons was relaxed without spin, and then tested for a lower magnetic state in r²SCAN, but in the hybrids only at saddles with a narrow gap. \"HSE06, relaxed\" is no single point, but has each structure converged again in HSE06. At each charge DFT relaxed starting structures about the site, and for a full shell that stayed there a learned potential proposed more. The lowest form at the site was taken, which needn't be the lowest in the cell. Where hops were searched, it then settled, step by step, into any lower minimum that it reaches with its electrons kept, either over less than 0.2 eV or, if that minimum is no hop away, by a way no higher than its lowest hop. Values are for the settled form unless they say otherwise. Only intact H₂ was searched, and a split pair may lie lower. Its turning is treated as a harmonic vibration, which is crude in a wide void. A hop moves an O or H by over 1.5 Å to another site, or changes what an H is bonded to. It keeps any trapped electrons at every minimum and saddle on its way, and in r²SCAN has a barrier back of at least 0.15 eV. Its barrier is r²SCAN's highest saddle over the start, with no zero-point energy or correction for images. Where it has several, those within 0.1 eV of that one were tested too, and some lower ones, as where its prefactor is large. Its rate adds the waiting time over any of them that lengthens the wait by a quarter or more in some method. An untested one may still be the slowest. A rate is along that one way, and counts no time in any minimum but the start. A hop's end may fall further. A single hop may be undone, so these aren't the activation energies of diffusion. Climbing-image nudged elastic bands (NEBs) ran towards the likeliest neighbouring minima. A saddle was sought at each hump, and any that converged was relaxed down both sides, until saddles, or NEBs with no hump, joined the two ends, or a few rounds had run. The lowest hops found are given, with each sort of end in turn. Rates are from harmonic transition-state theory with quantum modes and no thermal expansion, times Skodje and Truhlar's tunnelling factor for a parabolic barrier. A prefactor is one saddle's rate divided by exp(−barrier/kT), so it includes the zero-point energy, which the barrier leaves out. Every method's rate has r²SCAN's prefactor, in which any other mode within 15 cm⁻¹ of zero counts as 15. The modes are the whole cell's, at the lower cutoff. Structures and charges are r²SCAN's. In, Ga and Zn count as bonded to O within 2.65, 2.35 and 2.5 Å, and to H within 2.45, 2.2 and 2.25. A bond to O is broken or made if it passes that by 0.15 Å on both sides. Coordinates are in Å from the O, the vacant site, the H or the middle of two H.", "film's_making": "The film is modelled by 8 cubic, periodic and stoichiometric cells of 168 atoms, with no surface and no hydrogen of their own. A learned potential cooled each from a melt, at 10 K/ps from 1,900 to 700 K, in a swollen box that it then released, which left it less dense, with wider voids. r²SCAN relaxed the cells to zero pressure, though a cube keeps a shear stress of about 1 GPa, and aged them: it put a vacancy (neutral, and +2) or a proton at each O, or a hydride beside each metal atom, relaxed, undid that and relaxed again, and kept any form that was over 0.04 eV lower with no O–O or metal–metal bond. A wider search can still find lower ones. A sputtered or ALD film isn't made so, and its structure may differ.", "known_errors": "At 34 sites r²SCAN's search was repeated with twice the effort and another seed. Of their 50 lowest barriers, 37 stayed within 0.05 eV. The rest moved by a median of 24%, and three several-fold, mostly as the defect began in another form. At the full cutoff and with opposite finite differences, 12 hops' r²SCAN prefactors moved by 0.08 of a decade (root mean square; 20%), but the harmonic approximation itself wasn't tested. Converged again in cells eight times as large, in r²SCAN at the lower cutoff, 61 barriers moved by 0.10 eV (root mean square; 12% of their mean), and most where the defect rearranges the film widely. Nine more had saddles whose filled level lay over r²SCAN's conduction edge or within 0.3 eV of it, and at least four of those ionised. Even with their electrons kept at the defect, the nine fell by 25% on average (17% in HSE06 at those structures), and two by over 75%. At the same structures, 31 r²SCAN barriers differed in VASP by 0.05 eV (root mean square; 6%). Against the RPA at the same structures, 36 barriers of defects with H were on average 12% lower in r²SCAN, and 7 to 8% in HSE06 and DD-PBE0, while HISS's scattered by 12%. For 24 of bare vacancies, the root mean square difference was 5% in HSE06 and DD-PBE0, 10% in r²SCAN and 14% in HISS.", "lab_check": "We found no measured barrier or rate that is known to be this defect's, so these values are unchecked. Models of films' anneals and transistors' drift that were built on like calculations have missed their tests against measurements.", "cell": {"atoms": "In24 Ga24 Zn24 O96", "side_Å": 13.92, "film's_density_g/cm³": 4.75}, "site": "cell 1, site 89, an O that was chosen beside its cell's widest void", "charges": [{"charge": "0", "start": {"hydrogen_is": "one H on metal and a hydroxyl", "hydrogen": [{"nearest_O_Å": 2.627, "its_metals": "In at 1.74 Å (4 O)", "other_H_Å": 1.711, "Bader_charge_e": -0.39}, {"nearest_O_Å": 0.976, "next_O_Å": 3.0, "between_those_O_Å": 2.96, "nearest_O's_metals": "Zn at 1.98 Å (4 O), Zn at 2.10 Å (3 O), In at 2.44 Å (5 O)", "other_H_Å": 1.711, "Bader_charge_e": 0.57}]}, "search": "165 relaxations at neighbouring places, 84 NEBs and 74 saddles", "hops": [{"hop": "the proton moves to another O", "saddles_on_the_way": 2, "places_move,_whichever_atoms_take_them,_by_Å": {"the hydroxyl's O": 3.24, "the proton": 3.82, "the hydride": 0.14}, "film's_change": {"furthest_move": "In by 1.26 Å", "move_over_0.5_Å": "1 In, 1 Zn and 1 O", "bonds_broken": "3 In–O and 1 Zn–O", "bonds_made": "3 In–O"}, "saddle": {"its_unstable_mode_moves_most": "H", "hydrogen": [{"nearest_O_Å": 2.955, "its_metals": "In at 1.73 Å (4 O)", "other_H_Å": 4.376, "Bader_charge_e": -0.37}, {"nearest_O_Å": 1.204, "next_O_Å": 1.29, "between_those_O_Å": 2.4, "nearest_O's_metals": "Ga at 1.96 Å (4 O), In at 2.22 Å (5 O), In at 2.32 Å (5 O)", "other_H_Å": 4.376, "Bader_charge_e": 0.61}], "atoms_within_3.5_Å_of_the_moving_H_xyz": "H 0.00 0.00 0.00; O 0.38 0.05 -1.14; O 0.21 -0.37 1.22; In 1.59 -1.54 -0.18; Zn 1.53 0.81 1.92; O 1.09 2.38 0.74; In 2.10 1.60 -0.97; O 2.88 0.07 0.41; Ga -0.55 -0.20 -2.86; O -2.70 1.14 0.05; Zn -0.63 2.87 0.07; Zn -1.11 -0.50 2.72; O -2.46 -1.77 -0.59; Zn -1.27 -2.90 0.52; O 0.52 -3.23 0.12; O -0.85 2.73 -1.78", "imaginary_wavenumber_cm⁻¹": 1149}, "end": {"hydrogen_is": "one H on metal and a hydroxyl", "hydrogen": [{"nearest_O_Å": 2.959, "its_metals": "In at 1.72 Å (4 O)", "other_H_Å": 5.474, "Bader_charge_e": -0.34}, {"nearest_O_Å": 0.976, "next_O_Å": 2.32, "between_those_O_Å": 3.21, "nearest_O's_metals": "Ga at 1.95 Å (4 O), In at 2.25 Å (5 O)", "other_H_Å": 5.474, "Bader_charge_e": 0.6}]}, "end_over_the_start_eV": {"r²SCAN": 0.34, "HSE06": 0.44, "DD-PBE0": 0.46, "HISS": 0.46}, "barrier_eV": {"r²SCAN": 0.79, "HSE06": 0.9, "DD-PBE0": 0.95, "HISS": 1.01}, "barrier's_range_across_methods": {"eV": 0.22, "percent_of_their_mean": 24}, "zero-point_change_eV": -0.14, "rates": {"100 °C": {"prefactor_THz": 1800.0, "log10_of_the_rate_per_second": {"r²SCAN": 4.6, "HSE06": 3.2, "DD-PBE0": 2.4, "HISS": 1.6}, "range_in_decades": 3.0, "H's_rate_over_D's": 6.0}, "250 °C": {"prefactor_THz": 380.0, "log10_of_the_rate_per_second": {"r²SCAN": 7.0, "HSE06": 6.0, "DD-PBE0": 5.4, "HISS": 4.9}, "range_in_decades": 2.1, "H's_rate_over_D's": 3.3}, "400 °C": {"prefactor_THz": 180.0, "log10_of_the_rate_per_second": {"r²SCAN": 8.4, "HSE06": 7.6, "DD-PBE0": 7.2, "HISS": 6.7}, "range_in_decades": 1.7, "H's_rate_over_D's": 2.5}}, "notes": ["At the saddle, relaxing in HSE06 led to another structure, with a move of 0.5 Å, so that has no value."]}, {"hop": "from one H on metal and a hydroxyl to H₂", "saddles_on_the_way": 2, "at_the_highest": "a rearrangement on the way", "H_moves_Å": [6.42, 7.21], "film's_change": {"furthest_move": "Ga by 1.33 Å", "move_over_0.5_Å": "1 Ga, 2 In, 5 O and 1 Zn", "bonds_broken": "3 In–O, 3 Ga–O and 3 Zn–O", "bonds_made": "4 In–O and 1 Ga–O"}, "saddle": {"its_unstable_mode_moves_most": "Ga", "hydrogen": [{"nearest_O_Å": 3.306, "other_H_Å": 0.747, "Bader_charge_e": 0.0}, {"nearest_O_Å": 2.926, "other_H_Å": 0.747, "Bader_charge_e": 0.0}], "moving_O's_metals": "Ga at 1.78 Å (4 O), In at 2.04 Å (5 O)", "atoms_within_3.5_Å_of_the_moving_O_xyz": "O 0.00 0.00 0.00; Ga -0.08 -1.07 1.42; In -1.86 0.21 -0.81; Ga 1.48 -0.72 -2.01; O -0.20 -0.51 -2.64; O -1.43 -2.42 1.08; O 2.58 0.66 -1.47; O 1.26 -2.30 1.74; O -0.44 -0.55 3.14; O 1.96 -2.39 -1.21; O -3.35 -0.10 0.70", "imaginary_wavenumber_cm⁻¹": 60}, "end": {"hydrogen_is": "H₂", "hydrogen": [{"nearest_O_Å": 2.625, "other_H_Å": 0.75, "Bader_charge_e": 0.04}, {"nearest_O_Å": 3.149, "other_H_Å": 0.75, "Bader_charge_e": -0.03}]}, "end_over_the_start_eV": {"r²SCAN": 0.73, "HSE06": 0.64, "DD-PBE0": 0.58, "HISS": 0.5}, "barrier_eV": {"r²SCAN": 0.9, "HSE06": 0.92, "DD-PBE0": 0.96, "HISS": 0.94}, "barrier's_range_across_methods": {"eV": 0.06, "percent_of_their_mean": 6}, "zero-point_change_eV": -0.15, "other_saddles_that_slow_it": [{"over_r²SCAN's_highest_eV": {"r²SCAN": -0.31, "HSE06": -0.3, "DD-PBE0": -0.35, "HISS": -0.37}, "imaginary_wavenumber_cm⁻¹": 426, "zero-point_change_eV": -0.05, "prefactor_THz": {"100 °C": 3.1, "250 °C": 1.7, "400 °C": 1.2}}], "rates": {"100 °C": {"prefactor_THz": 13000.0, "log10_of_the_rate_per_second": {"r²SCAN": 3.8, "HSE06": 3.6, "DD-PBE0": 3.1, "HISS": 3.4}, "range_in_decades": 0.7, "H's_rate_over_D's": 1.9}, "250 °C": {"prefactor_THz": 7700.0, "log10_of_the_rate_per_second": {"r²SCAN": 6.4, "HSE06": 6.2, "DD-PBE0": 6.2, "HISS": 6.5}, "range_in_decades": 0.3, "H's_rate_over_D's": 1.9}, "400 °C": {"prefactor_THz": 6300.0, "log10_of_the_rate_per_second": {"r²SCAN": 7.6, "HSE06": 7.4, "DD-PBE0": 7.5, "HISS": 7.8}, "range_in_decades": 0.3, "H's_rate_over_D's": 1.8}}, "notes": ["Its prefactor is unusually large, as the modes are much softer at the saddle. The harmonic rate may be too high.", "Its rates, and H's over D's (in r²SCAN), count the other saddle given too, while the barrier and the prefactor beside them are those of r²SCAN's highest alone. A height over it is from single points at both saddles, as the search left them, with spin tested only at a narrow gap."]}, {"hop": "from one H on metal and a hydroxyl to two hydroxyls", "saddles_on_the_way": 1, "H_moves_Å": [3.49, 0.28], "film's_change": {"furthest_move": "In by 0.72 Å", "move_over_0.5_Å": "1 In and 1 Zn", "bonds_broken": "1 In–O and 1 Zn–O"}, "saddle": {"its_unstable_mode_moves_most": "H", "hydrogen": [{"nearest_O_Å": 1.409, "next_O_Å": 2.71, "between_those_O_Å": 3.16, "nearest_O's_metals": "Zn at 1.87 Å (3 O), Ga at 1.92 Å (4 O), Zn at 2.19 Å (4 O)", "its_metals": "In at 1.98 Å (3 O)", "other_H_Å": 2.659, "Bader_charge_e": 0.12}, {"nearest_O_Å": 0.969, "next_O_Å": 2.9, "between_those_O_Å": 2.92, "nearest_O's_metals": "Zn at 2.01 Å (4 O), Zn at 2.09 Å (3 O), In at 2.41 Å (5 O)", "other_H_Å": 2.659, "Bader_charge_e": 0.55}], "atoms_within_3.5_Å_of_the_moving_H_xyz": "H 0.00 0.00 0.00; O -1.05 0.86 -0.38; In 1.91 -0.45 0.25; Zn -1.52 -0.24 -1.82; H 0.64 -1.15 -2.31; Zn 0.25 2.63 -0.35; O 1.97 1.59 -0.96; O 0.28 -0.45 -2.87; O 0.33 2.72 1.52; O 2.36 0.55 2.02; Ga -2.62 1.75 0.25; Zn 1.50 1.14 -2.75", "imaginary_wavenumber_cm⁻¹": 1196}, "end": {"hydrogen_is": "two hydroxyls", "hydrogen": [{"nearest_O_Å": 0.975, "next_O_Å": 2.13, "between_those_O_Å": 2.88, "nearest_O's_metals": "Ga at 1.89 Å (4 O), Zn at 1.90 Å (3 O)", "other_H_Å": 3.555, "Bader_charge_e": 0.63}, {"nearest_O_Å": 0.987, "next_O_Å": 3.11, "between_those_O_Å": 2.83, "nearest_O's_metals": "Zn at 1.99 Å (3 O), Zn at 2.01 Å (4 O), In at 2.46 Å (5 O)", "other_H_Å": 3.555, "Bader_charge_e": 0.53}], "trapped_electrons": {"of_the_highest_filled_level": "In with 2 O has 39% (and gains 1.07 e)"}}, "end_over_the_start_eV": {"r²SCAN": 0.52, "HSE06": 0.39, "DD-PBE0": 0.54, "HISS": 0.66}, "barrier_eV": {"r²SCAN": 1.54, "HSE06": 1.59, "DD-PBE0": 1.79, "HISS": 1.94}, "barrier's_range_across_methods": {"eV": 0.4, "percent_of_their_mean": 23}, "zero-point_change_eV": -0.1, "rates": {"100 °C": {"prefactor_THz": 800.0, "log10_of_the_rate_per_second": {"r²SCAN": -6.0, "HSE06": -6.5, "DD-PBE0": -9.3, "HISS": -11.3}, "range_in_decades": 5.4, "H's_rate_over_D's": 3.4}, "250 °C": {"prefactor_THz": 260.0, "log10_of_the_rate_per_second": {"r²SCAN": -0.5, "HSE06": -0.9, "DD-PBE0": -2.9, "HISS": -4.3}, "range_in_decades": 3.8, "H's_rate_over_D's": 2.1}, "400 °C": {"prefactor_THz": 170.0, "log10_of_the_rate_per_second": {"r²SCAN": 2.7, "HSE06": 2.3, "DD-PBE0": 0.8, "HISS": -0.3}, "range_in_decades": 3.0, "H's_rate_over_D's": 1.8}}}], "notes": ["At the start, relaxing in HSE06 led to another structure, with a move of 0.5 Å, so that has no value."]}], "note_on_the_runs": "A run of rough relaxations has up to four, with the time of all and the steps of the longest.", "run_times": ["rough r²SCAN relaxations of a search, in our DFT code, 45 runs (170 atoms): 10 to 56 s each on one H200.", "rough r²SCAN bands, with their saddles and descents, in our DFT code, 84 runs (170 atoms): 10 to 96 s each on one H200.", "r²SCAN saddle search and single point, in our DFT code, 3 runs (170 atoms): 15 to 20 s each on one H200.", "single points in HSE06, DD-PBE0, HISS, with the search for lower states, in our DFT code, 6 runs (170 atoms): 45 to 65 s each on one H200.", "HSE06 saddle search and single point, in our DFT code, 3 runs (170 atoms): 35 to 80 s each on one H200.", "r²SCAN relaxation and single point, in our DFT code, 3 runs (170 atoms): 13 to 15 s each on one H200.", "HSE06 relaxation and single point, in our DFT code, 3 runs (170 atoms): 27 to 30 s each on one H200.", "the whole cell's rough r²SCAN force constants, by finite differences, in our DFT code, 4 runs (170 atoms): 226 to 238 s each on one H200.", "the whole cell's rough r²SCAN force constants, by finite differences, in our DFT code (170 atoms): 249 s on one H100.", "single points in r²SCAN, HSE06, DD-PBE0, HISS, with the search for lower states, in our DFT code, 2 runs (170 atoms): 46 to 55 s each on one H100."]}